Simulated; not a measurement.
{"series": "Diffusion of the Si vacancy along interfaces of WSi2 (C11b)", "what_changes": "the liner or cap", "about": "These values are gathered from the members' own records, and the series may have further members that aren't given here. A pair of members is compared in the methods that have both. The methods disagree on it if two put it in opposite orders, each by more than any stated margin, and it's otherwise too close to tell if one is within that margin. Signs are counted likewise. A percentage is null where the mean size is within the margin. Agreement between methods doesn't show that they're right.", "quantities": [{"quantity": "migration barrier in the easiest direction, in eV", "methods_and_checks": ["r²SCAN forms and saddles in the DFT code, from a learned potential's search, with the other methods as single points on those structures, scaled to their own lattices. They're at 0 K, with one defect in a small periodic cell. Each migration barrier counts from the lowest state in its own cell, so an interface that binds the mover can have a higher one than the crystal and still carry more. A migration barrier leaves out the cost of forming the defect. Antisites weren't sought beside a guest, while one of the host's own defects stands for any small group that was found with that atom less or more. Guests weren't tried inside the liner or cap. This sort missed its lab check, of activation energies along wires' interfaces. Differences between liners or caps were off by 0.39 eV, or 128% of their measured size. Real liners and caps are often amorphous, and ours are crystals."], "members": [{"member": "coincidence interface of tetragonal WSi2(110) with N-terminated TiN(111)", "r²SCAN": 1.21, "PBEsol": 0.84, "RPBE": 1.03}, {"member": "coincidence interface of tetragonal WSi2(110) with Si-terminated 3C-SiC(111)"}, {"member": "coincidence interface of tetragonal WSi2(110) with Ta-terminated WC-type TaN(0001)", "r²SCAN": 1.09, "PBEsol": 1.05, "RPBE": 0.92}, {"member": "coincidence interface of tetragonal WSi2(110) with Ti-terminated TiN(111)", "r²SCAN": 1.79, "PBEsol": 1.7, "RPBE": 1.62}]}, {"quantity": "segregation energy of the lowest state, in eV (negative where it's bound)", "methods_and_checks": ["r²SCAN forms and saddles in the DFT code, from a learned potential's search, with the other methods as single points on those structures, scaled to their own lattices. They're at 0 K, with one defect in a small periodic cell. Each migration barrier counts from the lowest state in its own cell, so an interface that binds the mover can have a higher one than the crystal and still carry more. A migration barrier leaves out the cost of forming the defect. Antisites weren't sought beside a guest, while one of the host's own defects stands for any small group that was found with that atom less or more. Guests weren't tried inside the liner or cap. This sort missed its lab check, of activation energies along wires' interfaces. Differences between liners or caps were off by 0.39 eV, or 128% of their measured size. Real liners and caps are often amorphous, and ours are crystals. The perfect crystal's energy, from which a segregation energy counts, is corrected to a cell of 432 sites, by a method's own change there, or else by that of r²SCAN (or RPBE, for RPBE+D4). In MoSi2 and WSi2 a defect's energy can converge slowly with the cell's size. So a weak binding's sign may differ at a lower coverage. "], "members": [{"member": "coincidence interface of tetragonal WSi2(110) with N-terminated TiN(111)", "r²SCAN": -0.8, "PBEsol": -0.48, "RPBE": -0.66}, {"member": "coincidence interface of tetragonal WSi2(110) with Si-terminated 3C-SiC(111)", "r²SCAN": 0.07, "PBEsol": 0.2, "RPBE": 0.29}, {"member": "coincidence interface of tetragonal WSi2(110) with Ta-terminated WC-type TaN(0001)", "r²SCAN": -0.93, "PBEsol": -0.85, "RPBE": -0.78}, {"member": "coincidence interface of tetragonal WSi2(110) with Ti-terminated TiN(111)", "r²SCAN": -0.67, "PBEsol": -0.56, "RPBE": -0.54}], "agreement": {"margin": 0.05, "all methods": {"on_each_member's_sign": {"agree": 4, "disagree": 0}, "on_each_pair's_order": {"agree": 5, "disagree": 1}}, "PBEsol against r²SCAN": {"on_each_member's_sign": {"agree": 4, "disagree": 0}, "on_each_pair's_order": {"agree": 5, "disagree": 1}, "mean_difference": 0.16, "mean_absolute_difference_as_percent_of_the_mean_size": 25.9, "mean_absolute_difference_in_changes_between_members_as_percent_of_their_mean_size": 23.6}, "RPBE against r²SCAN": {"on_each_member's_sign": {"agree": 4, "disagree": 0}, "on_each_pair's_order": {"agree": 6, "disagree": 0}, "mean_difference": 0.16, "mean_absolute_difference_as_percent_of_the_mean_size": 25.9, "mean_absolute_difference_in_changes_between_members_as_percent_of_their_mean_size": 8.9}}}, {"quantity": "migration barrier in the easiest direction less the perfect crystal's, in eV", "methods_and_checks": ["r²SCAN forms and saddles in the DFT code, from a learned potential's search, with the other methods as single points on those structures, scaled to their own lattices. They're at 0 K, with one defect in a small periodic cell. Each migration barrier counts from the lowest state in its own cell, so an interface that binds the mover can have a higher one than the crystal and still carry more. A migration barrier leaves out the cost of forming the defect. Antisites weren't sought beside a guest, while one of the host's own defects stands for any small group that was found with that atom less or more. Guests weren't tried inside the liner or cap. This sort missed its lab check, of activation energies along wires' interfaces. Differences between liners or caps were off by 0.39 eV, or 128% of their measured size. Real liners and caps are often amorphous, and ours are crystals."], "members": [{"member": "coincidence interface of tetragonal WSi2(110) with N-terminated TiN(111)", "r²SCAN": 0.53, "PBEsol": 0.17, "RPBE": 0.4}, {"member": "coincidence interface of tetragonal WSi2(110) with Si-terminated 3C-SiC(111)"}, {"member": "coincidence interface of tetragonal WSi2(110) with Ta-terminated WC-type TaN(0001)", "r²SCAN": 0.41, "PBEsol": 0.37, "RPBE": 0.3}, {"member": "coincidence interface of tetragonal WSi2(110) with Ti-terminated TiN(111)", "r²SCAN": 1.11, "PBEsol": 1.03, "RPBE": 1.0}]}, {"quantity": "activation energy of that mover's dilute flux in the easiest direction less the perfect crystal's, in eV (with the segregation energy counted)", "methods_and_checks": ["r²SCAN forms and saddles in the DFT code, from a learned potential's search, with the other methods as single points on those structures, scaled to their own lattices. They're at 0 K, with one defect in a small periodic cell. Each migration barrier counts from the lowest state in its own cell, so an interface that binds the mover can have a higher one than the crystal and still carry more. A migration barrier leaves out the cost of forming the defect. Antisites weren't sought beside a guest, while one of the host's own defects stands for any small group that was found with that atom less or more. Guests weren't tried inside the liner or cap. This sort missed its lab check, of activation energies along wires' interfaces. Differences between liners or caps were off by 0.39 eV, or 128% of their measured size. Real liners and caps are often amorphous, and ours are crystals. The perfect crystal's energy, from which a segregation energy counts, is corrected to a cell of 432 sites, by a method's own change there, or else by that of r²SCAN (or RPBE, for RPBE+D4). In MoSi2 and WSi2 a defect's energy can converge slowly with the cell's size. So a weak binding's sign may differ at a lower coverage. "], "members": [{"member": "coincidence interface of tetragonal WSi2(110) with N-terminated TiN(111)", "r²SCAN": -0.27, "PBEsol": -0.31, "RPBE": -0.26}, {"member": "coincidence interface of tetragonal WSi2(110) with Si-terminated 3C-SiC(111)", "r²SCAN": 0.15, "PBEsol": 0.21, "RPBE": 0.28}, {"member": "coincidence interface of tetragonal WSi2(110) with Ta-terminated WC-type TaN(0001)", "r²SCAN": -0.52, "PBEsol": -0.48, "RPBE": -0.48}, {"member": "coincidence interface of tetragonal WSi2(110) with Ti-terminated TiN(111)", "r²SCAN": 0.44, "PBEsol": 0.47, "RPBE": 0.46}], "agreement": {"margin": 0.05, "all methods": {"on_each_member's_sign": {"agree": 4, "disagree": 0}, "on_each_pair's_order": {"agree": 6, "disagree": 0}}, "PBEsol against r²SCAN": {"on_each_member's_sign": {"agree": 4, "disagree": 0}, "on_each_pair's_order": {"agree": 6, "disagree": 0}, "mean_difference": 0.0225, "mean_absolute_difference_as_percent_of_the_mean_size": 12.3, "mean_absolute_difference_in_changes_between_members_as_percent_of_their_mean_size": 9.4}, "RPBE against r²SCAN": {"on_each_member's_sign": {"agree": 4, "disagree": 0}, "on_each_pair's_order": {"agree": 6, "disagree": 0}, "mean_difference": 0.05, "mean_absolute_difference_as_percent_of_the_mean_size": 14.5, "mean_absolute_difference_in_changes_between_members_as_percent_of_their_mean_size": 11.5}}}]}